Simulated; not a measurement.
{"subject": "Segregation of Pt to the Σ7 (21-30)[0001] symmetric tilt boundary of Ru (hcp)", "series": ["Guests at the Σ7 (21-30)[0001] symmetric tilt boundary of Ru (hcp), in which the guest changes", "Pt at the grain boundaries of Ru (hcp), in which the boundary changes", "Pt at the Σ7 (21-30)[0001] symmetric tilt boundary of hcp metals, in which the host changes"], "method": "Plane-wave PAW r²SCAN, at a cutoff of 570 eV, with no spin–orbit coupling, zero-point energy or entropy. The periodic cell has 108 sites and one guest for every 0.61 nm² of the boundary, 8.3 Å from its images. Its size is fixed, and its second boundary, whose atoms are held, is 12.2 Å away. The learned potential PET-MAD proposed forms at the boundary from 31 starts. r²SCAN relaxed 7 of those forms, mostly the likeliest to be lowest. The perfect crystal, in a cell of 96 sites, was searched likewise. The starts had the guest both on sites and in holes, and an atom that it replaces goes to the perfect crystal. A guest beside a vacancy wasn't tried, and a large one may lie lower there. Relaxations ran to 0.015 eV/Å, looser than the program's default, on 6 k-points with a Gaussian smearing of 0.25 eV. Each energy is a single point on 39 k-points, at a smearing of 0.15 eV, with a search for lower electronic states, extrapolated to no smearing. In those the program solves a few k-points and interpolates to the rest, which isn't its default, and the search's trials take a coarser mesh. The other cells' meshes are about as dense. The other methods are such single points on r²SCAN's lowest structures, scaled to their own volume of Ru: PBEsol (360 eV, lengths × 0.9954) and RPBE (360 eV, lengths × 1.0116). Neighbours are an element's atoms up to 1.25 times as far as its nearest. A segregation energy is a form's energy less that of the guest's lowest form in the perfect crystal, so a negative one means that the boundary binds it. Whether the guest would dissolve or precipitate isn't tested.", "known_errors": "In our tests on 14 cases in metals, twice the area moved the lowest segregation energy by 0.04 eV on average (6% of the mean size, and at most 0.20 eV), and the change in the work of separation by 0.05 eV on average (5% of the mean size, and at most 0.39 eV). Harder searches on other potentials found a form over 0.05 eV lower, in the bulk or at the boundary, in none of 40 random cases, and on the faces in 1 of 40.", "lab_check": "This sort missed its lab check, of segregation energies in metals. Differences between guests' enthalpies in one metal were off by 0.43 eV, or 139% of their measured size. The median of three of our higher-energy boundaries stood for a polycrystal. Ours is the lowest site's energy at 0 K, while a measurement is made hot, and averages over many sites.", "clean_boundary": {"method": "r²SCAN", "crystal": "hcp", "sigma": 7, "disorientation_deg": 21.79, "energy_J_m2": 1.841, "excess_volume_A": 0.29, "work_of_separation_J_m2": 5.22, "roomiest_hole_radius_A": 2.02, "roomiest_hole_radius_in_the_bulk_A": 1.89, "repeat_in_coincidence_cells": 1, "found_by": "A search of 1,330 trials on interatomic potentials, ranked by the learned PET-MAD, varied the grains' slide, the boundary's number of atoms and its repeat, at the crystal's composition. r²SCAN relaxed the lowest candidates, and this is the lowest of those that ended soundly, or the simplest that ties with it."}, "in_the_perfect_crystal": [{"form": "in place of Ru", "r²SCAN": {"site_without_the_guest": {"neighbours": "12 Ru at a mean 2.67 Å", "Voronoi_volume_A3": 13.5}, "guest_to_neighbours_A": {"Ru": [2.67, 2.67, 2.67, 2.67, 2.67, 2.67, 2.72, 2.72, 2.72, 2.72, 2.72, 2.72]}, "guest_Voronoi_volume_A3": 13.9, "largest_move_of_the_host_A": 0.03, "guest_Bader_charge_e": -0.56}}], "at_the_boundary": [{"form": "in place of Ru, 1.0 Å from the plane (the roomiest site)", "such_places_per_nm2": 3.28, "r²SCAN": {"site_without_the_guest": {"neighbours": "13 Ru at a mean 2.87 Å", "Voronoi_volume_A3": 16.5}, "guest_to_neighbours_A": {"Ru": [2.66, 2.75, 2.8, 2.8, 2.84, 2.86, 2.86, 2.95, 2.95, 3.01, 3.01, 3.11, 3.19]}, "guest_Voronoi_volume_A3": 17.0, "largest_move_of_the_host_A": 0.1, "guest_Bader_charge_e": -0.52, "segregation_energy_eV": -0.49}}, {"form": "in place of Ru, 2.7 Å from the plane", "such_places_per_nm2": 3.28, "r²SCAN": {"site_without_the_guest": {"neighbours": "11 Ru at a mean 2.69 Å", "Voronoi_volume_A3": 14.5}, "guest_to_neighbours_A": {"Ru": [2.65, 2.69, 2.69, 2.7, 2.7, 2.73, 2.74, 2.76, 2.76, 2.78, 2.83]}, "guest_Voronoi_volume_A3": 15.2, "largest_move_of_the_host_A": 0.08, "guest_Bader_charge_e": -0.54, "segregation_energy_eV": -0.21}}, {"form": "in place of Ru, 1.1 Å from the plane", "such_places_per_nm2": 3.28, "r²SCAN": {"site_without_the_guest": {"neighbours": "9 Ru at a mean 2.69 Å", "Voronoi_volume_A3": 15.2}, "guest_to_neighbours_A": {"Ru": [2.5, 2.64, 2.64, 2.71, 2.75, 2.77, 2.77, 2.89, 2.92, 3.05, 3.06]}, "guest_Voronoi_volume_A3": 15.8, "largest_move_of_the_host_A": 0.08, "guest_Bader_charge_e": -0.57, "segregation_energy_eV": -0.18}}, {"form": "in place of Ru, 0.6 Å from the plane", "such_places_per_nm2": 3.28, "r²SCAN": {"site_without_the_guest": {"neighbours": "12 Ru at a mean 2.71 Å", "Voronoi_volume_A3": 14.0}, "guest_to_neighbours_A": {"Ru": [2.67, 2.67, 2.68, 2.68, 2.69, 2.71, 2.71, 2.73, 2.74, 2.8, 2.89, 2.91]}, "guest_Voronoi_volume_A3": 14.6, "largest_move_of_the_host_A": 0.06, "guest_Bader_charge_e": -0.59, "segregation_energy_eV": -0.18}}, {"form": "in place of Ru, 0.8 Å from the plane", "such_places_per_nm2": 3.28, "r²SCAN": {"site_without_the_guest": {"neighbours": "12 Ru at a mean 2.73 Å", "Voronoi_volume_A3": 14.3}, "guest_to_neighbours_A": {"Ru": [2.63, 2.63, 2.67, 2.67, 2.69, 2.73, 2.76, 2.76, 2.86, 2.91, 2.95, 2.95]}, "guest_Voronoi_volume_A3": 14.9, "largest_move_of_the_host_A": 0.08, "guest_Bader_charge_e": -0.59, "segregation_energy_eV": -0.15}}, {"form": "in place of Ru, 2.1 Å from the plane", "such_places_per_nm2": 3.28, "r²SCAN": {"site_without_the_guest": {"neighbours": "12 Ru at a mean 2.70 Å", "Voronoi_volume_A3": 13.9}, "guest_to_neighbours_A": {"Ru": [2.68, 2.68, 2.69, 2.69, 2.69, 2.69, 2.73, 2.75, 2.75, 2.76, 2.79, 2.83]}, "guest_Voronoi_volume_A3": 14.4, "largest_move_of_the_host_A": 0.05, "guest_Bader_charge_e": -0.57, "segregation_energy_eV": -0.15}}, {"form": "in place of Ru, 1.8 Å from the plane (the tightest site)", "such_places_per_nm2": 3.28, "r²SCAN": {"site_without_the_guest": {"neighbours": "11 Ru at a mean 2.64 Å", "Voronoi_volume_A3": 13.3}, "guest_to_neighbours_A": {"Ru": [2.44, 2.57, 2.6, 2.62, 2.62, 2.66, 2.69, 2.69, 2.81, 2.81, 2.89]}, "guest_Voronoi_volume_A3": 13.9, "largest_move_of_the_host_A": 0.09, "guest_Bader_charge_e": -0.57, "segregation_energy_eV": 0.11}}], "lowest_form": {"segregation_energy_eV": {"r²SCAN": -0.49, "PBEsol": -0.46, "RPBE": -0.45}, "agreement": "The methods agree on the sign. In r²SCAN, PBEsol and RPBE the boundary binds the guest. They span 0.04 eV, or 8% of the largest."}, "cohesion": {"method": "The cell is parted at the weakest cut that was found for the clean boundary (others may be as weak) by 13 Å of vacuum, with a dipole correction, and relaxed. The change in the work of separation is the guest's energy on the faces less that in its lowest form at the boundary (Rice and Wang's measure), so a positive one strengthens it and a negative one embrittles it. This is ideal brittle parting, with no plasticity, and it matters only as far as the guest gathers there. r²SCAN relaxed 5 of the potential's forms on the faces. Some places that would also draw an added Ru atom out of the perfect crystal aren't counted for an added guest.", "lab_check": "This sort passed its lab check, of the sign of a guest's effect on cohesion in metals. Most of those measurements are loose, and the size of the change is unchecked.", "doubts": ["Some of these results are doubtful; see the notes after them."], "with_the_guest_in_its_lowest_form_on_or_just_under_either_face": {"form": "in place of Ru, 0.5 Å beneath the outermost plane of a face, though open to the vacuum", "r²SCAN": {"site_without_the_guest": {"neighbours": "7 Ru at a mean 2.66 Å"}, "guest_to_neighbours_A": {"Ru": [2.67, 2.67, 2.67, 2.67, 2.73, 2.73, 2.74]}, "largest_move_of_the_host_A": 0.03, "guest_Bader_charge_e": -0.54, "change_in_work_function_eV": 0.1, "segregation_energy_eV": -0.9}, "change_in_work_of_separation_eV_per_guest": {"r²SCAN": -0.41, "PBEsol": -0.49, "RPBE": -0.51}, "at_this_coverage": {"r²SCAN": {"J_m2": -0.11, "percent_of_the_clean_work": -2.1}}, "agreement": "The methods agree on the sign. In r²SCAN, PBEsol and RPBE it lowers the work of separation of the boundary. They span 0.10 eV, or 20% of the largest."}, "with_the_guest_left_where_that_cut_finds_it": {"form": "in place of Ru, 0.7 Å beneath the outermost plane of a face, though open to the vacuum", "r²SCAN": {"site_without_the_guest": {"neighbours": "8 Ru at a mean 2.63 Å"}, "guest_to_neighbours_A": {"Ru": [2.65, 2.66, 2.66, 2.67, 2.67, 2.69, 2.73, 2.74]}, "largest_move_of_the_host_A": 0.03, "guest_Bader_charge_e": -0.54, "change_in_work_function_eV": 0.06, "segregation_energy_eV": -0.68}, "change_in_work_of_separation_eV_per_guest": {"r²SCAN": -0.19, "PBEsol": -0.23, "RPBE": -0.25}, "at_this_coverage": {"r²SCAN": {"J_m2": -0.05, "percent_of_the_clean_work": -1.0}}, "agreement": "The methods agree on the sign. In r²SCAN, PBEsol and RPBE it lowers the work of this parting, which isn't the easiest. They span 0.06 eV, or 24% of the largest."}, "notes_on_the_results": {"doubts": ["In r²SCAN, PBEsol and RPBE, on the faces, the cell without the guest is magnetic, which may be an artefact."]}}, "structure": {"about": "The lowest form at the boundary, relaxed in r²SCAN, in Å, from the guest outwards. The boundary is normal to z.", "cell": [[4.262, 7.154, 0.0], [-4.262, 7.154, 0.0], [0.0, 0.0, 24.483]], "atoms": "Pt 0.00 0.00 0.00; Ru 0.00 -2.65 -0.22; Ru 0.00 2.42 1.30; Ru 2.14 0.91 1.55; Ru -2.14 0.91 1.55; Ru 0.00 2.30 -1.66; Ru -2.15 -1.61 0.99; Ru 2.15 -1.61 0.99; Ru -2.13 0.79 -1.87; Ru 2.13 0.79 -1.87; Ru 2.13 -1.59 -1.40; Ru -2.13 -1.59 -1.40; Ru 0.00 0.37 3.09; Ru 0.00 -2.17 2.35; Ru 0.00 0.27 -3.49; Ru 0.00 -2.26 -2.76; Ru -2.12 2.92 -0.20; Ru 2.13 2.92 -0.20; Ru -2.13 -1.14 3.50; Ru 2.14 -1.14 3.50; Ru 0.00 4.52 -0.23; Ru -2.13 -1.25 -3.93; Ru 2.13 -1.25 -3.93; Ru 2.13 3.44 2.51; Ru -2.13 3.44 2.51; Ru -2.13 3.34 -2.89; Ru 2.14 3.34 -2.89; Ru 0.00 -4.74 1.28; Ru 0.00 2.93 3.98; Ru -2.14 1.39 4.24; Ru 2.14 1.39 4.24; Ru 0.00 -4.89 -1.61; Ru 0.00 2.84 -4.37; Ru 0.00 -1.66 4.96; Ru 2.13 1.31 -4.64; Ru -2.13 1.31 -4.64; Ru 0.00 4.98 2.34; Ru 0.00 4.89 -2.77; Ru 0.00 -1.77 -5.37; Ru 0.00 0.88 5.71; Ru 0.00 -4.22 3.98; Ru 0.00 -4.31 -4.36; Ru 0.00 0.78 -6.12; Ru -2.13 -3.19 5.20; Ru 2.13 -3.19 5.20; Ru 2.13 -0.65 6.13; Ru -2.13 -0.65 6.13; Ru 2.13 -3.30 -5.60; Ru -2.13 -3.30 -5.60; Ru 2.13 -0.74 -6.52; Ru -2.13 -0.74 -6.52; Ru 0.00 7.10 0.18; Ru 0.00 5.50 4.95; Ru 0.00 -6.78 3.04; Ru -2.13 1.90 6.88; Ru 2.13 1.90 6.88; Ru 0.00 3.43 6.66; Ru 0.00 5.39 -5.37; Ru 0.00 -3.72 6.66; Ru 0.00 -1.18 7.61; Ru 0.00 -6.88 -3.48; Ru 0.00 3.33 -7.05; Ru -2.13 1.79 -7.30; Ru 2.13 1.79 -7.30; Ru 0.00 -3.83 -7.05; Ru 0.00 -1.25 -8.00; Ru 0.00 1.38 8.31; Ru 0.00 -6.28 5.73; Ru -2.13 -2.70 7.88; Ru 2.13 -2.70 7.88; Ru 0.00 -6.37 -6.11; Ru 0.00 1.27 -8.75; Ru -2.13 -2.80 -8.26; Ru 2.13 -2.79 -8.26; Ru 2.13 -0.13 8.76; Ru -2.13 -0.13 8.76; Ru -2.13 -0.24 -9.20; Ru 2.13 -0.24 -9.21; Ru 0.00 5.98 7.61; Ru 0.00 -3.19 9.37; Ru 0.00 5.90 -8.00; Ru 2.13 2.39 9.48; Ru -2.13 2.39 9.48; Ru 0.00 -5.77 8.31; Ru 0.00 3.97 9.37; Ru 0.00 -3.31 -9.74; Ru 2.13 2.30 -9.91; Ru -2.13 2.30 -9.91; Ru 0.00 -0.64 10.39; Ru 0.00 3.85 -9.74; Ru 0.00 -5.88 -8.75; Ru 0.00 -0.79 -10.70; Ru 0.00 1.72 10.84; Ru 2.13 -2.10 10.64; Ru -2.13 -2.10 10.64; Ru 0.00 1.75 -11.26; Ru -2.13 -2.28 -10.97; Ru 2.13 -2.28 -10.97; Ru 0.00 -5.43 10.84; Ru -2.13 0.19 -12.05; Ru 2.13 0.19 -12.05; Ru 0.00 6.51 10.39; Ru 0.00 -2.78 12.04; Ru 0.00 6.36 -10.70; Ru 0.00 -5.41 -11.26; Ru -2.13 2.78 12.01; Ru 2.13 2.78 12.01; Ru 0.00 4.37 12.04"}, "run_times": ["relaxations with the learned potential PET-MAD, which propose the guest's sites, 3 runs (96 to 108 atoms): 95 to 154 s each on 16 vCPUs (AMD EPYC).", "r²SCAN relaxation, 13 runs (96 to 108 atoms): 98 to 1,518 s each on 8 vCPUs (AMD EPYC, Intel Xeon).", "r²SCAN single point, with a search for lower electronic states, in the DFT code, 3 runs (96 to 108 atoms): 32 to 175 s each on one H200.", "r²SCAN single point, with a search for lower electronic states, in the DFT code, 8 runs (96 to 108 atoms): 626 to 2,066 s each on 16 vCPUs (AMD EPYC, Intel Xeon).", "PBEsol stresses of the perfect crystal, for its lattice, in the DFT code (2 atoms): 13 s on 16 vCPUs (AMD EPYC).", "PBEsol single point, with a search for lower electronic states, in the DFT code, 4 runs (96 to 108 atoms): 268 to 455 s each on 8 vCPUs (AMD EPYC, Intel Xeon).", "RPBE stresses of the perfect crystal, for its lattice, in the DFT code (2 atoms): 13 s on 16 vCPUs (AMD EPYC).", "RPBE single point, with a search for lower electronic states, in the DFT code, 4 runs (96 to 108 atoms): 371 to 1,278 s each on 8 vCPUs (AMD EPYC, Intel Xeon).", "r²SCAN relaxation (108 atoms): 27 s on one H200.", "r²SCAN relaxation, 6 runs (108 to 109 atoms): 26 to 37 s each on one H100.", "r²SCAN single point, with a search for lower electronic states, in the DFT code, 3 runs (108 atoms): 146 to 159 s each on one H100.", "PBEsol single point, with a search for lower electronic states, in the DFT code, 3 runs (108 atoms): 1,826 to 2,377 s each on 16 vCPUs (Intel Xeon).", "RPBE single point, with a search for lower electronic states, in the DFT code, 3 runs (108 atoms): 54 to 55 s each on one H100."]}